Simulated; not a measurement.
{"reaction": "SiH2ClOH + H2O → SiH2(OH)2 + HCl", "what": "Protolysis in the gas: the OH of H2O takes the place of Cl on Si, and that leaves with its H.", "about": "One reaction of two uncharged molecules in the gas. The first is a precursor for atomic layer or chemical vapour deposition, a fragment of one or the product of its earlier exchanges, and the other a co-reactant, etchant, by-product or radical that it may meet. Such reactions run where doses overlap, and are only analogues of those on a surface. The reaction was listed by rule, so the same pair may react faster in another way, and its molecules may never have been made. Each is taken as a monomer, though some, such as BH3 and many of Al's, dimerise. Formulas show which atoms are joined, and no multiple bonds.", "method": {"program": "PySCF 2.15.1, in Gaussian basis sets with density fitting. Elements beyond Kr have scalar-relativistic core potentials, and lighter ones no relativity.", "search": "The learned potential OrbMol-v2 searched each molecule's shapes, conformers and spins. It sought the path from random guesses with the bonds half made, and by drawing the free molecules together, and followed each saddle down on both sides. Isomers of one complex are taken to interconvert freely.", "structures": "The lowest few forms of each molecule and the lowest path's saddles were relaxed in ωB97X-D3(BJ), in def2-TZVP with def2-SVP on C and H. So were that path's intermediates, and the reactants' complex and the deepest one where the potential binds them by over 34 kJ/mol, in one whole spin. That functional also gave the harmonic vibrations (by finite differences), the dipoles, the Mayer bond orders and the Hirshfeld charges, whose free atoms are spherical, spin-restricted Hartree–Fock ones.", "energies": "Single points on those structures in def2-TZVPD, with no counterpoise correction. ωB97M-V is the main method, and each molecule has the spin that is lowest in it. Open shells are unrestricted, and so is a singlet saddle, pair's complex or molecule with a partly filled d shell, where ωB97X-D3(BJ) finds that lower. Those states were tested for stability only in that functional, from which the others start. The d⁰ molecules of Cr, Ru and Os were tested too, unless a doubt says otherwise, but are taken as open shells only where all four functionals prefer that by 8 kJ/mol or more, since exact exchange favours it. Other singlet molecules are restricted and untested. r²SCAN has no exact exchange, and usually puts barriers too low. Spin–orbit coupling is left out, but for the levels of free O, OH and halogen atoms, which are from separate first-order PBE0 runs in our DFT code.", "CCSD(T)": "On restricted Hartree–Fock orbitals with a frozen core, in def2-TZVPP, plus MP2's change on going to def2-QZVPP. It isn't extrapolated to a complete basis. Transition metals' outer s and p shells, and the d shells of Ga to Br and In to I, are correlated in these valence bases with no counterpoise correction, which overbinds their saddles and complexes (by up to 26 kJ/mol, or 39%, in a few tests in MP2).", "thermal_terms": "Ideal gases at 1 bar, of rigid rotors with unscaled harmonic vibrations, each in one conformer. The entropy of modes under about 100 cm⁻¹ is damped by Grimme's formula. All the methods share these terms.", "rates": "Transition-state theory from the free reactants over each saddle, with Eckart's tunnelling. That is in series with their meeting, as hard spheres 5 Å across, and with the products' parting, by detailed balance with such a meeting (or for a single product, with its falling apart at kT/h). They're forward rates, in the limit of high pressure, with any complex in a steady state. An error of 10 kJ/mol changes one eightfold at 300 °C. The shared entropies' error can be tenfold too, and isn't in the spread."}, "known_errors": ["Against measurements on small molecules, ωB97M-V missed three of our five marks. Its reaction enthalpies are off by 7 kJ/mol on average (8%) in 27 cases with no transition metal, which passed, and by 20 (24%) in 14 with one, which missed. Its 16 rates of abstraction are off threefold on average, which passed. Its 12 other rates are off twentyfold, and their changes between like cases by 106%, which missed. The worst are its only two of transition metals: Ti(NMe2)4 with NH3 is ten million times too slow, for no known reason, and Fe(CO)4 with H2, which changes spin, 20,000 times too fast. Its 20 activation energies are off by 7 kJ/mol (42%), which missed. In that order CCSD(T), which lacks that Ti case, is off by 6%, 16%, elevenfold, eightfold and 21%. Four more cases have no calculated rate. Nearly all the rates are of silanes and germanes, and none is of Mo, W, Ru, Rh or Ir, nor of an exchange between centres, a silylation, an addition to an oxo or a transfer of O.", "In 47 random cases with a rate, most of them small, a separate search from other random starts gave one over ten times higher in 1 (2%), by 300,000 times, and over ten times lower in 2.", "DFT refines only the potential's lowest saddle for a stage, unless that fails. "], "molecules": {"SiH2ClOH": {"spin": "singlet", "reacting_bonds": ["Si–Cl 2.05 Å, order 1.14"], "charges_e": ["Si +0.41"], "dipole_D": 1.43, "symmetry_number": 1}, "H2O": {"spin": "singlet", "reacting_bonds": ["H–O 0.96 Å, order 1.00"], "dipole_D": 2.05, "symmetry_number": 2}, "SiH2(OH)2": {"spin": "singlet", "reacting_bonds": ["Si–O 1.65 Å, order 1.20"], "charges_e": ["Si +0.46"], "dipole_D": 1.02, "symmetry_number": 2}, "HCl": {"spin": "singlet", "reacting_bonds": ["H–Cl 1.28 Å, order 0.99"], "dipole_D": 1.26, "symmetry_number": 1}}, "reaction_enthalpy_at_298_K_kJ_mol": {"ωB97M-V": -6.9, "PW6B95-D3(BJ)": -5.2, "PBE0-D3(BJ)": -1.0, "r²SCAN-D4": -5.7, "CCSD(T)": -8.8, "range": "7.8 kJ/mol, of values near zero", "signs": "too near zero to tell"}, "of_which_zero_point_kJ_mol": -5.0, "reaction_entropy_at_298_K_J_mol_K": -14.2, "ωB97M-V_reaction_free_energy_at_1_bar_kJ_mol": {"100 °C": -1.6, "200 °C": -0.3, "300 °C": 0.9, "400 °C": 2.0}, "paths": [{"whole_spin": "singlet", "tries": 264, "path": "The lowest found. A lower one may exist.", "stages": [{"saddle_between": "the reactants' complex and the products' complex, by descents in DFT", "imaginary_mode_cm-1": "131i", "enthalpy_over_the_free_reactants_at_298_K_kJ_mol": {"ωB97M-V": 61.8, "PW6B95-D3(BJ)": 62.7, "PBE0-D3(BJ)": 60.5, "r²SCAN-D4": 57.7, "CCSD(T)": 69.6, "range": "11.9 kJ/mol, 19% of their mean size", "signs": "agree"}, "of_which_zero_point_kJ_mol": 11.7, "entropy_at_298_K_J_mol_K": -160.5, "parting": ["Si–Cl 2.43 Å, order 0.64", "H–O 1.00 Å, order 0.84"], "forming": ["Si–O 1.88 Å, order 0.64", "H–Cl 2.03 Å, order 0.17"], "charge_on_the_first_reactants_atoms_e": -0.28, "structure_Å": "O 0.00 0.00 0.00; H 0.09 -0.96 0.03; Si -0.99 0.59 1.16; H -2.45 0.42 1.18; H -0.77 2.04 0.88; Cl -0.88 -1.58 2.24; O -0.36 0.94 2.90; H 0.40 1.54 2.97; H -0.19 0.03 3.26"}]}], "rates": {"°C": [100, 200, 300, 400], "log10_rate_constant_cm3_per_molecule_and_s": {"ωB97M-V": [-23.4, -21.4, -20.1, -19.2], "PW6B95-D3(BJ)": [-23.6, -21.5, -20.2, -19.2], "PBE0-D3(BJ)": [-23.3, -21.3, -20.0, -19.1], "r²SCAN-D4": [-22.9, -21.0, -19.7, -18.8], "CCSD(T)": [-24.5, -22.3, -20.8, -19.8], "range": [1.6, 1.3, 1.1, 1.0]}, "ωB97M-V_log10_chance_per_collision": [-14.2, -12.3, -11.0, -10.1], "ωB97M-V_limited_at_300_°C_by": "a saddle", "ωB97M-V_tunnelling_factor_at_the_highest_saddle": [1.0, 1.0, 1.0, 1.0]}, "run_times": ["search over shapes, conformers and spins, with the learned potential OrbMol-v2, 4 runs (2 to 7 atoms): 10 to 27 s each on 4 vCPUs (AMD EPYC, Intel Xeon).", "ωB97X-D3(BJ) relaxations and vibrations, and single points in four functionals, in PySCF, 4 runs (2 to 7 atoms): 8 to 127 s each on 4 vCPUs (AMD EPYC, Intel Xeon).", "search for a reaction's path, with the learned potential OrbMol-v2, 2 runs (9 atoms): 183 to 376 s each on 16 vCPUs (AMD EPYC).", "ωB97X-D3(BJ) saddle search and vibrations, and single points in four functionals, in PySCF (9 atoms): 282 s on 8 vCPUs (AMD EPYC).", "CCSD(T) in a triple-zeta basis, and MP2 in that and a quadruple-zeta one, in PySCF (9 atoms): 99 s on 8 vCPUs (AMD EPYC).", "CCSD(T) in a triple-zeta basis, and MP2 in that and a quadruple-zeta one, in PySCF, 4 runs (2 to 7 atoms): 4 to 105 s each on 4 vCPUs (AMD EPYC)."]}